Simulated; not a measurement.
{"series": "Light impurities in hexagonal VN, at V vacancies", "what_changes": "the guest", "about": "These values are gathered from the members' own records, and the series may have further members that aren't given here. A pair of members is compared in the methods that have both. The methods disagree on it if two put it in opposite orders, each by more than any stated margin, and it's otherwise too close to tell if one is within that margin. Signs are counted likewise. A percentage is null where the mean size is within the margin. Agreement between methods doesn't show that they're right.", "quantities": [{"quantity": "the static solution energy from the guest's element, with the removed atom going to its own pure element, in eV", "methods_and_checks": ["Calculated in VASP, in an ideal crystal, at r²SCAN's structures, which began from learned potentials' searches. The other methods are single points. We found no sound measurement for this sort of guest and host, so these values are unchecked."], "members": [{"member": "H", "note": "The guest's element is taken as H₂ gas.", "r²SCAN": 5.0, "r²SCAN+rVV10": 5.15, "PBEsol": 5.0, "RPBE": 4.55}, {"member": "C", "note": "The guest's element is taken as diamond, which is not its standard state.", "r²SCAN": 8.13, "r²SCAN+rVV10": 8.3, "PBEsol": 8.08, "RPBE": 7.41}, {"member": "F", "note": "The guest's element is taken as F₂ gas.", "r²SCAN": 4.19, "r²SCAN+rVV10": 4.27, "PBEsol": 4.56, "RPBE": 4.16}, {"member": "Cl", "note": "The guest's element is taken as Cl₂ gas. In the lowest interstitial at least one of the host's atoms has left its own site, which may take a high barrier. The values assume that such an atom stays near, though it may go off altogether and leave the guest with a vacancy. By the quicker settings, the guest in the undisturbed crystal lies about 4.6 eV higher, and would have a higher solution energy, a stronger binding to vacancies and perhaps a lower barrier, by up to that much. Its own record lists a doubt.", "r²SCAN": 9.64, "r²SCAN+rVV10": 9.55, "PBEsol": 9.03, "RPBE": 9.12}], "agreement": {"margin": 0.03, "all methods": {"on_each_member's_sign": {"agree": 4, "disagree": 0}, "on_each_pair's_order": {"agree": 6, "disagree": 0}}, "r²SCAN+rVV10 against r²SCAN": {"on_each_member's_sign": {"agree": 4, "disagree": 0}, "on_each_pair's_order": {"agree": 6, "disagree": 0}, "mean_difference": 0.0775, "mean_absolute_difference_as_percent_of_the_mean_size": 1.8, "mean_absolute_difference_in_changes_between_members_as_percent_of_their_mean_size": 4.4}, "PBEsol against r²SCAN": {"on_each_member's_sign": {"agree": 4, "disagree": 0}, "on_each_pair's_order": {"agree": 6, "disagree": 0}, "mean_difference": -0.0725, "mean_absolute_difference_as_percent_of_the_mean_size": 3.8, "mean_absolute_difference_in_changes_between_members_as_percent_of_their_mean_size": 15.3}, "RPBE against r²SCAN": {"on_each_member's_sign": {"agree": 4, "disagree": 0}, "on_each_pair's_order": {"agree": 6, "disagree": 0}, "mean_difference": -0.43, "mean_absolute_difference_as_percent_of_the_mean_size": 6.4, "mean_absolute_difference_in_changes_between_members_as_percent_of_their_mean_size": 11.0}}}, {"quantity": "the static binding energy of an interstitial guest to the vacancy, positive where they attract, in eV", "methods_and_checks": ["Calculated in VASP, in an ideal crystal, at r²SCAN's structures, which began from learned potentials' searches. The other methods are single points. We found no sound measurement for this sort of guest and host, so these values are unchecked."], "members": [{"member": "H", "r²SCAN": 0.52, "r²SCAN+rVV10": 0.53, "PBEsol": 0.58, "RPBE": 0.54}, {"member": "C", "r²SCAN": 2.43, "r²SCAN+rVV10": 2.54, "PBEsol": 2.54, "RPBE": 2.06}, {"member": "F", "r²SCAN": 2.34, "r²SCAN+rVV10": 2.41, "PBEsol": 2.6, "RPBE": 2.36}, {"member": "Cl", "note": "In the lowest interstitial at least one of the host's atoms has left its own site, which may take a high barrier. The values assume that such an atom stays near, though it may go off altogether and leave the guest with a vacancy. By the quicker settings, the guest in the undisturbed crystal lies about 4.6 eV higher, and would have a higher solution energy, a stronger binding to vacancies and perhaps a lower barrier, by up to that much. Its own record lists a doubt.", "r²SCAN": 3.56, "r²SCAN+rVV10": 3.81, "PBEsol": 4.02, "RPBE": 3.29}], "agreement": {"margin": 0.03, "all methods": {"on_each_member's_sign": {"agree": 4, "disagree": 0}, "on_each_pair's_order": {"agree": 5, "disagree": 1}}, "r²SCAN+rVV10 against r²SCAN": {"on_each_member's_sign": {"agree": 4, "disagree": 0}, "on_each_pair's_order": {"agree": 6, "disagree": 0}, "mean_difference": 0.11, "mean_absolute_difference_as_percent_of_the_mean_size": 5.0, "mean_absolute_difference_in_changes_between_members_as_percent_of_their_mean_size": 8.3}, "PBEsol against r²SCAN": {"on_each_member's_sign": {"agree": 4, "disagree": 0}, "on_each_pair's_order": {"agree": 5, "disagree": 1}, "mean_difference": 0.222, "mean_absolute_difference_as_percent_of_the_mean_size": 10.1, "mean_absolute_difference_in_changes_between_members_as_percent_of_their_mean_size": 14.7}, "RPBE against r²SCAN": {"on_each_member's_sign": {"agree": 4, "disagree": 0}, "on_each_pair's_order": {"agree": 5, "disagree": 1}, "mean_difference": -0.15, "mean_absolute_difference_as_percent_of_the_mean_size": 7.7, "mean_absolute_difference_in_changes_between_members_as_percent_of_their_mean_size": 15.9}}}]}